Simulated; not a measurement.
{"formula": "Ag(PF6)2", "space_group": "P-1", "property": "Bader charges", "method": {"name": "r²SCAN+rVV10, with Bader's analysis of the density", "program": "our DFT code", "known_error": "In our tests on over 100 crystals, our DFT code's and VASP's mean charges of an element differed by 0.01 e in the median, and by about 0.3 e at most, in perchlorates, where our DFT code's match a calculation with all the electrons."}, "notes": ["Sites are numbered by element in the order of the structure's list, and are given only where an element's atoms differ by 0.05 e or more.", "A Bader charge is not an oxidation state: in a salt it's usually smaller, and in an alloy it also counts how the atoms share the space.", "Our own script averages the atoms' charges, and gives any maximum of the density on a bond between two like atoms of a non-metal or metalloid to those atoms.", "The remaining notes are on the crystal's structure and ground state.", "Without a U, the gap in r²SCAN+rVV10 of a compound with moments on an open d shell can be several times too narrow.", "r²SCAN+rVV10 can choose the wrong magnetic order, or give one to a crystal that really has none."], "caution": "The crystal's structure or ground state is in some doubt; see the notes after the results.", "structure": {"cell": {"a": 4.921, "b": 4.998, "c": 8.105, "alpha": 75.05, "beta": 88.1, "gamma": 67.13}, "sites": [["Ag", "1a", 0, 0, 0], ["P", "2i", 0.2488, 0.5224, 0.735], ["F", "2i", 0.0923, 0.285, 0.2617], ["F", "2i", 0.1933, 0.3042, 0.6453], ["F", "2i", 0.2272, 0.2902, 0.9327], ["F", "2i", 0.2858, 0.7424, 0.5701], ["F", "2i", 0.314, 0.7239, 0.8593], ["F", "2i", 0.4019, 0.6772, 0.2344]], "relaxed_in": "r²SCAN+rVV10", "starting_structure": "a guess, made by putting other elements into another crystal's structure, and relaxing or resizing it with learned potentials"}, "values": {"mean_charges_e": {"Ag": 1.37, "P": 3.98, "F": -0.78}, "charges_of_unlike_sites_e": {"F1": -0.81, "F2": -0.81, "F3": -0.73, "F4": -0.8, "F5": -0.73, "F6": -0.8}, "mean_basin_volumes_Å3": {"Ag": 15.0, "P": 2.2, "F": 13.1}}, "ground_state": {"method": "r²SCAN+rVV10", "program": "our DFT code", "energy_above_hull_meV_per_atom": 18, "magnetic_order": "ferromagnetic", "kind_of_order_is_decided_in_this_method": false}, "notes_on_the_results": {"notes": ["The remaining notes are on the crystal's structure and ground state.", "The magnetic order is undecided, since the lowest states are too close to rank with confidence."]}, "run_times": {"this_property": ["Our DFT code, r²SCAN+rVV10 single point with Bader charges (15 atoms, 224 k-points, spin-polarised): 48 s on 16 vCPUs (AMD EPYC)."]}}